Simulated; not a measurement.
{"formula": "Na3Cm2(BO3)3", "space_group": "Amm2", "property": "magnetic ground state among collinear orders", "method": {"name": "r²SCAN", "program": "dft", "known_error": "On compounds of Ce, Yb and the actinides in our tests, it told rightly whether a magnet has a net moment or is an antiferromagnet in 29 of 41, and gave moments to 30 of 43 that have no magnetic order."}, "notes": ["The moments are spins alone, and a site's is that within a sphere whose radius is about 0.4 of its atom's shortest bond.", "The values with spin–orbit coupling rest on a further run, with no atom moved and the spins started along c. All the others leave it out.", "Nearly all the compounds of Cm from which the hull is built are copies of like elements' compounds, so a missing competing phase is likelier than usual.", "The gap in r²SCAN is typically 20 to 30% too narrow, by our tests.", "With spin–orbit coupling a gap in r²SCAN is usually too narrow, so it needn't be nearer the real one than the gap without."], "caution": "Some of these results are doubtful; see the notes after them.", "values": {"magnetic_order": "antiferromagnetic", "kind_of_order_is_decided_in_this_method": true, "net_moment_μB_per_formula_unit": 0.0, "site_moments_μB": {"Cm": [6.45, -6.45]}, "with_spin_orbit": {"sizes_of_spin_moments_μB": {"Cm": 6.27}}, "without_it_on_the_same_k_points": {"sizes_of_spin_moments_μB": {"Cm": 6.45}}, "list_of_orders": [{"order": "spins opposed in all of the Cm–Cm pairs at 3.63 Å, all at 4.73 Å and all at 5.10 Å", "energy_meV_per_magnetic_atom": -6.5}, {"order": "the ground state's order (spins opposed in all of the Cm–Cm pairs at 3.63 Å, all at 4.73 Å and none at 5.10 Å)", "energy_meV_per_magnetic_atom": -6.4}, {"order": "spins opposed in all of the Cm–Cm pairs at 3.63 Å, none at 4.73 Å and all at 5.10 Å", "energy_meV_per_magnetic_atom": -5.9}, {"order": "spins opposed in all of the Cm–Cm pairs at 3.63 Å, none at 4.73 Å and none at 5.10 Å", "energy_meV_per_magnetic_atom": -5.9}, {"order": "parallel spins", "energy_meV_per_magnetic_atom": 0}]}, "structure": {"cell": {"a": 5.104, "b": 11.181, "c": 7.043}, "sites": [["Na", "2a", 0, 0, 0], ["Na", "2a", 0, 0, 0.4307], ["Na", "2b", 0.5, 0, 0.6808], ["Cm", "4e", 0.5, 0.2115, 0.3123], ["B", "2b", 0.5, 0, 0.089], ["B", "4d", 0, 0.2187, 0.6361], ["O", "2b", 0.5, 0, 0.2864], ["O", "4d", 0, 0.1688, 0.2155], ["O", "4e", 0.5, 0.1063, 0.9941], ["O", "8f", 0.2348, 0.161, 0.6033]], "relaxed_in": "r²SCAN", "starting_structure": "a guess, made by putting other elements into another crystal's structure, with its cell estimated from like compounds, by learned potentials and a fit to DFT's volumes"}, "ground_state": {"method": "r²SCAN", "program": "dft", "energy_above_hull_meV_per_atom": 0}, "notes_on_the_results": {"notes": ["By their coarse meshes of k-points, the list's energies can be several meV off.", "Spins are opposed in all of the Cm–Cm pairs at 3.63 Å and in all at 4.73 Å. The spins form alternating (011) layers, 2.5 to 3.4 Å apart. The pairs that O bridges at over 140° are Cm–O–Cm at 4.73 Å (171°), all opposed; and Cm–O–Cm at 5.10 Å (144°), all parallel.", "This is the lowest state found from ten collinear starts. The list's distances and energies, per Cm, are from rougher runs with fewer k-points, on the structure relaxed from parallel spins. With the full k-points, and relaxed only where that promised a gain, this state lies 6.4 meV per Cm below parallel spins. Relaxing this order promised next to no gain, so its structure is the one to which the parallel start relaxed. The order that is lowest in the list has no final run to set against this one, so the pattern of the opposed spins is in doubt. The list leaves out further states, from −3.2 up."]}}